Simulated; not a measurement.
{"property": "segregation of a dopant, solute or vacancy to a planar fault", "host": "InAs", "host_structure": "zinc-blende", "fault": "intrinsic stacking fault on (1 1 1)", "guest": "C on a site of As, at a charge of −1", "series": ["Guests on sites of As at the intrinsic stacking fault on (1 1 1) in zinc-blende InAs"], "definition": "A segregation energy is that of the cell with the guest at a site, less that with it at the reference, 13.7 Å from the fault's middle. A negative one means that the fault binds the guest. The cell has a uniform background of opposite charge, and no free carriers. The record is for this charge alone, which needn't be the stable one. The fault is polar: in r²SCAN an electron's potential energy steps by +0.029 eV across it, as the height rises towards the cation face. So a negative guest lies 0.029 eV higher anywhere above the fault, until free carriers screen the step. Its energies are shifted to count from the crystal on the other side, with the repeated cell's own field taken out. Every method takes r²SCAN's step, so they agree more than they otherwise would. ", "method": "r²SCAN in VASP 6.6.1, with plane waves and PAW, in a fixed periodic cell of 192 sites, in which the faults lie 28 Å apart and the guest 15.0 Å from its images. The learned potential PET-MAD, which knows no charge, relaxed 20 starts, with the guest or its neighbours pushed off each site. r²SCAN relaxed every atom, from each ideal site, shaken and without symmetry. It took the PAW files As, In and C, and our own optimiser moved the atoms. Any Bader charges are critic2's, on VASP's grid, and any moments are within the PAW spheres. The plane waves had a cutoff of 500 eV, with Gaussian smearing of 0.01 eV, and energies are taken to zero width. The k-mesh was 2×2×1, shifted off Γ. Each final structure was run with and without spin, unless it had closed shells and a gap of over 0.4 eV, and the lower state kept. HSE06 and PBEsol repeated the main sites as single points on r²SCAN's structures, at 500 and 500 eV. The structures were scaled by 0.999 for PBEsol, which brings the pure host to that functional's own volume. HSE06 began from r²SCAN's spin, at the one k-point (¼, ¼, ¼) and with a coarser grid for the orbitals, and its energies add r²SCAN's change from those to its own mesh and grid. There is no spin–orbit coupling, and no vibration or temperature. Neighbours are listed out to 3.24 Å, or to 1.22 times the nearest one's distance if that is more. The clean fault's and the perfect crystal's values are from smaller cells, with their own meshes and cutoffs. VASP's warning BRMIX is harmless where it comes from starting a charged cell with neutral atoms' densities.", "known_errors": "No segregation energy has been checked against a measurement. Wider or longer cells moved ten guests' energies by 0.003 eV (3%) on average, and at most by 0.019. A search with about three times the starts, and harder shakes, changed one of 32 cases drawn at random by over 0.01 eV: an interstitial H, by 0.08. None of those guests had a lone pair. Any checks and tests that are quoted were made in another program, our DFT code, on like cells. On 33 cases in semiconductors, the two programs' segregation energies differed on average by 0.005 eV (2%) in r²SCAN and 0.004 (2%) in HSE06, and at most by 0.04 of 1.5 eV.", "segregation_energy_on_the_site_nearest_the_fault's_middle_eV": {"r2SCAN": 0.042, "HSE06": 0.033, "PBEsol": 0.037}, "agreement": "The methods agree on the sign. They span 0.009, or 24% of their mean size.", "lowest_site_near_the_fault": {"height_ang": -3.99, "segregation_energy_eV": {"r2SCAN": 0.011, "HSE06": 0.007, "PBEsol": 0.011}}, "sites": [{"height_ang": -0.44, "segregation_energy_eV": {"r2SCAN": 0.042, "HSE06": 0.033, "PBEsol": 0.037}, "r2SCAN": {"without_the_guest": {"stacking": "hexagonal", "neighbours_ang": "3 In at 2.656, 1 In at 2.663"}, "neighbours_ang": "4 In at 2.256", "move_off_the_site_ang": 0.0, "bader_charge_e": -1.2, "gap_on_a_mesh_that_misses_the_band_edges_eV": 1.18}}, {"height_ang": 3.11, "segregation_energy_eV": {"r2SCAN": 0.044, "HSE06": 0.039, "PBEsol": 0.039}, "r2SCAN": {"without_the_guest": {"stacking": "hexagonal", "neighbours_ang": "3 In at 2.654, 1 In at 2.662"}, "neighbours_ang": "3 In at 2.253, 1 In at 2.260", "move_off_the_site_ang": 0.01, "bader_charge_e": -1.2, "gap_on_a_mesh_that_misses_the_band_edges_eV": 1.18}}, {"height_ang": -3.99, "segregation_energy_eV": {"r2SCAN": 0.011, "HSE06": 0.007, "PBEsol": 0.011}, "r2SCAN": {"without_the_guest": {"stacking": "cubic", "neighbours_ang": "4 In at 2.656"}, "neighbours_ang": "4 In at 2.256", "move_off_the_site_ang": 0.0, "bader_charge_e": -1.1, "gap_on_a_mesh_that_misses_the_band_edges_eV": 1.2}}, {"height_ang": -11.07, "segregation_energy_eV": {"r2SCAN": 0.001}, "r2SCAN": {"without_the_guest": {"stacking": "cubic", "neighbours_ang": "4 In at 2.654"}, "neighbours_ang": "4 In at 2.256", "move_off_the_site_ang": 0.01, "bader_charge_e": -1.1, "gap_on_a_mesh_that_misses_the_band_edges_eV": 1.25}}, {"height_ang": 13.72, "role": "the reference", "stands_at_eV": 0.028, "r2SCAN": {"without_the_guest": {"stacking": "cubic", "neighbours_ang": "4 In at 2.654"}, "neighbours_ang": "4 In at 2.255", "move_off_the_site_ang": 0.01, "bader_charge_e": -1.1, "gap_on_a_mesh_that_misses_the_band_edges_eV": 1.24}}], "clean_fault_r2SCAN": {"energy_mJ_per_m2": 27.8, "expansion_along_the_normal_ang": 0.015, "volume_for_each_site_ang3": 28.82}, "perfect_crystal_r2SCAN": {"space_group": "F-43m (216)", "unstrained_cell_to_which_the_indices_refer": {"a_ang": 6.131, "b_ang": 6.131, "c_ang": 6.131, "alpha": 90.0, "beta": 90.0, "gamma": 90.0}, "bulk_modulus_at_fixed_shape_and_sites_GPa": 59, "unstrained_gap_on_its_own_denser_mesh_eV": 0.04}, "structures_r2SCAN": {"about": "The atoms are those nearest the guest, in Å from it, with z along the fault's normal.", "cell_ang": [[13.006, -7.509, 0.0], [0.0, 15.018, 0.0], [0.0, 0.0, 28.333]], "at_a_height_of_-0.44_ang": ["C 0.000 0.000 0.000", "In 1.841 1.063 0.751", "In 0.001 -2.127 0.749", "In -1.843 1.063 0.751", "In 0.000 0.000 -2.259", "As 0.001 -2.450 3.453", "As -2.123 1.226 3.454", "As 2.123 1.226 3.454", "As -2.105 -3.677 0.013", "As 2.103 1.214 -3.472", "As 2.132 3.661 0.013", "As 4.237 0.016 0.013", "As 0.001 -2.428 -3.473", "As -2.101 1.214 -3.473", "As 2.105 -3.678 0.012", "As -4.238 0.016 0.012", "As -2.133 3.662 0.013", "In 0.001 0.001 4.462"], "at_the_reference": ["C 0.000 0.000 0.000", "In -1.842 -1.063 0.747", "In 0.000 0.000 -2.254", "In 0.000 2.127 0.747", "In 1.843 -1.064 0.748", "As 2.102 1.213 -3.458", "As 0.000 -2.427 -3.458", "As -2.101 1.213 -3.459", "As -2.133 -1.231 3.438", "As 0.000 2.462 3.438", "As 2.132 -1.231 3.439", "As 2.104 3.680 0.020", "As 4.239 -0.017 0.020", "As -2.135 -3.662 0.020", "As 2.135 -3.663 0.020", "As -4.239 -0.017 0.020", "As -2.104 3.680 0.020"]}, "run_times": ["r²SCAN relaxation of the perfect crystal, in VASP (2 atoms): 139 s on 16 vCPUs (AMD EPYC).", "r²SCAN relaxation of a fault, with single points of it and of the perfect crystal, in VASP, 2 runs (16 to 28 atoms): 176 to 426 s each on 32 vCPUs (AMD EPYC).", "a search of a guest's sites and forms on the learned potential PET-MAD (192 atoms): 61 s on 16 vCPUs (Intel Xeon).", "r²SCAN runs of the wide cell without a guest, in VASP, 2 runs (192 atoms): 1,150 to 2,440 s each on 32 vCPUs (AMD EPYC).", "r²SCAN relaxation and single point of a guest at one site, in VASP, 5 runs (192 atoms): 3,551 to 5,212 s each on 32 vCPUs (AMD EPYC, Intel Xeon).", "HSE06 single points on r²SCAN's structures, in VASP, 4 runs (192 atoms): 4,998 to 5,826 s each on 32 vCPUs (AMD EPYC, Intel Xeon).", "PBEsol search for the perfect crystal's volume, in VASP (2 atoms): 15 s on 16 vCPUs (AMD EPYC).", "PBEsol single points on r²SCAN's structures, in VASP, 4 runs (192 atoms): 622 to 1,070 s each on 32 vCPUs (AMD EPYC, Intel Xeon)."]}